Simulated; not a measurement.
{"series": "Pairs of Sr on a site of Hf with a defect on a site of Hf in monoclinic HfO2, at the charge -1", "what_changes": "the partner", "about": "These values are gathered from the members' own records, and the series may have further members that aren't given here. A pair of members is compared in the methods that have both. The methods disagree on it if two put it in opposite orders, each by more than any stated margin, and it's otherwise too close to tell if one is within that margin. Signs are counted likewise. A percentage is null where the mean size is within the margin. Agreement between methods doesn't show that they're right.", "quantities": [{"quantity": "the relaxation volume with the Fermi level tied to the valence band's edge, in Å³", "methods_and_checks": ["Plane-wave PAW DFT, from supercells' stresses, with each method on its own lattice. Against measurements, and as a share of their mean size, HSE06 missed the volumes of 12 dopants in Si, Ge, GaAs and diamond by 20% on average, the pressure shifts of 16 levels in Si, Ge, GaAs and InP by 19%, and the traceless dipoles of 6 defects in Si and diamond by 26%, with every clear sign right. Most of those levels' shifts are largely the band's own. No other host was checked, and so no oxide or nitride."], "members": [{"member": "Nb on a site of Hf", "HSE06": 9.5, "DD-r²SCAN": 9.9, "r²SCAN": 10.2}, {"member": "Ta on a site of Hf", "HSE06": 9.6, "DD-r²SCAN": 10.0, "r²SCAN": 10.2}, {"member": "W on a site of Hf", "HSE06": 7.9, "DD-r²SCAN": 8.4, "r²SCAN": 8.6}], "agreement": {"margin": 0.7, "all methods": {"on_each_member's_sign": {"agree": 3, "disagree": 0}, "on_each_pair's_order": {"agree": 2, "disagree": 0, "too_close_to_tell": 1}}, "DD-r²SCAN against HSE06": {"on_each_member's_sign": {"agree": 3, "disagree": 0}, "on_each_pair's_order": {"agree": 2, "disagree": 0, "too_close_to_tell": 1}, "mean_difference": 0.433, "mean_absolute_difference_as_percent_of_the_mean_size": 4.8, "mean_absolute_difference_in_changes_between_members_as_percent_of_their_mean_size": 5.9}, "r²SCAN against HSE06": {"on_each_member's_sign": {"agree": 3, "disagree": 0}, "on_each_pair's_order": {"agree": 2, "disagree": 0, "too_close_to_tell": 1}, "mean_difference": 0.667, "mean_absolute_difference_as_percent_of_the_mean_size": 7.4, "mean_absolute_difference_in_changes_between_members_as_percent_of_their_mean_size": 5.9}}}]}